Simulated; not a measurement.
{"formula": "Ba3DyInS6", "space_group": "R-3c", "property": "effective masses", "method": {"name": "r²SCAN+rVV10 without spin–orbit coupling or phonons, as the bare bands' conductivity masses, averaged over each edge's carriers at 300 K", "program": "Our DFT code and BoltzTraP2 26.3.1", "known_error": "We have no test with 4f electrons in the core, and in our tests against HSE06 with spin–orbit coupling, r²SCAN's mean masses were 8% off for the electrons of 12 semiconductors and 13% off for the holes of nine, which were mostly too light."}, "notes": ["A carrier's mass is the harmonic mean over directions.", "The distance to the next band is the least at one k-point, among the states within 0.1 eV of the edge.", "Spin–orbit coupling on its heavy atoms can change the masses markedly.", "Real 4f levels, which are left out, can lie within the gap, and then take the place of a band edge.", "Coordinates of k are in the reciprocal axes of the conventional cell.", "The remaining notes are on the crystal's structure and ground state.", "Dy is calculated as trivalent, with its 4f electrons held in the core, so their moment and levels are left out. Its PAW file is pslibrary's, regenerated with an added f projector that was set by agreement with VASP.", "The gap in r²SCAN+rVV10 is usually too narrow, but the 4f levels that are left out, above all Pr's and Tb's, can really lie inside a wide gap, and make the real one narrower still."], "structure": {"cell": {"a": 12.097, "c": 13.759}, "sites": [["Ba", "18e", 0.3814, 0, 0.25], ["Dy", "6a", 0, 0, 0.25], ["In", "6b", 0, 0, 0], ["S", "36f", 0.0276, 0.1834, 0.3824]], "relaxed_in": "r²SCAN+rVV10", "starting_structure": "a guess, made by putting other elements into another crystal's structure, and relaxing or resizing it with learned potentials"}, "values": {"electron_mass_mₑ": 0.71, "electron_masses_by_direction_mₑ": {"in the ab plane": 1.1, "along c": 0.4}, "electron_density_of_states_mass_mₑ": 0.69, "effective_density_of_conduction_states_at_300_K_per_cm3": 1.5e+19, "conduction_bottom_at": "Γ", "distance_to_the_next_conduction_band_eV": 0.21, "hole_mass_mₑ": 1.7, "hole_masses_by_direction_mₑ": {"in the ab plane": 1.8, "along c": 1.6}, "hole_density_of_states_mass_mₑ": 4.7, "effective_density_of_valence_states_at_300_K_per_cm3": 2.5e+20, "valence_top_at": "zone-boundary point k = (0.5, 0.5, 0)", "distance_to_the_next_valence_band_eV": 0.0}, "ground_state": {"method": "r²SCAN+rVV10", "program": "our DFT code", "energy_above_hull_meV_per_atom": 0, "magnetic_order_without_4f_moments": "none"}, "run_times": {"this_property": ["Our DFT code, r²SCAN+rVV10 single point with band energies, 6 runs (22 atoms, 3×3×3 k-mesh): from 17 s (bands at 16 k-points) to 88 s (bands at 320 k-points) on 16 vCPUs (Intel Xeon), summing to 5.6 min.", "BoltzTraP2, band interpolation and Boltzmann transport (22 atoms, 13 bands, 507 irreducible k-points): 12 s on 4 vCPUs (AMD EPYC).", "Together these used 90 vCPU-minutes."]}}